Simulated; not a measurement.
{"formula": "ZrMnIn5", "space_group": "P4/mmm", "property": "magnetic ground state among collinear orders", "method": {"name": "r²SCAN", "program": "dft", "known_error": "On metals of V to Ni other than oxides and halides in our tests, it told rightly whether a magnet has a net moment or is an antiferromagnet in 82 of 96, made strong magnets' net moments 14% too large on average, and gave moments to 13 of 22 that have no magnetic order. Its competing phases and elements may have used any of our builds. Put on one zero, their energies agreed within 0.13 meV per atom in nine of ten, but about one magnetic run in fifty ended in another state."}, "notes": ["The moments are spins alone, and a site's is that within a sphere whose radius is about 0.4 of its atom's shortest bond.", "Plain r²SCAN's moments in the antiferromagnetic metals that we tested were about right where the measured ones are large, but 1 to 2 μB too high where those are about 2 μB or less. Plain r²SCAN also gives moments, small or large, to many metals that have no magnetic order."], "caution": "Some of these results are doubtful; see the notes after them.", "values": {"magnetic_order": "antiferromagnetic", "kind_of_order_is_decided_in_this_method": true, "net_moment_μB_per_formula_unit": 0.0, "site_moments_μB": {"Mn": [3.42, -3.42]}, "list_of_orders": [{"order": "the ground state's order (spins opposed in all of the Mn–Mn pairs at 4.53 Å and all at 7.57 Å)", "energy_meV_per_magnetic_atom": -108}, {"order": "spins opposed in all of the Mn–Mn pairs at 4.53 Å and none at 7.57 Å", "energy_meV_per_magnetic_atom": -45}, {"order": "spins opposed in half of the Mn–Mn pairs at 4.53 Å and none at 7.57 Å", "energy_meV_per_magnetic_atom": -13.2}, {"order": "spins opposed in none of the Mn–Mn pairs at 4.53 Å and all at 7.57 Å", "energy_meV_per_magnetic_atom": -6.9}, {"order": "parallel spins", "energy_meV_per_magnetic_atom": 0}]}, "structure": {"cell": {"a": 4.526, "c": 7.574}, "sites": [["Zr", "1a", 0, 0, 0], ["Mn", "1b", 0, 0, 0.5], ["In", "1c", 0.5, 0.5, 0], ["In", "4i", 0, 0.5, 0.2947]], "relaxed_in": "r²SCAN", "starting_structure": "a guess, made by putting other elements into a known structure and scaling its cell"}, "ground_state": {"method": "r²SCAN", "program": "dft", "energy_above_hull_meV_per_atom": 46}, "notes_on_the_results": {"notes": ["By their coarse meshes of k-points, the list's energies can be several meV off.", "Spins are opposed in all of the Mn–Mn pairs at 4.53 Å and in none at 6.40 Å. The spins form alternating (111) layers, 2.9 Å apart.", "This is the lowest state found from 11 collinear starts. The list's distances and energies, per Mn, are from rougher runs with fewer k-points, on one structure close to the final one. With the two compared states relaxed and with the full k-points, this state lies 57 meV per Mn below parallel spins."]}}